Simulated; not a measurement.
{"series": "α-In₂Se₃ (fourfold side down) on α-In₂Se₃ (fourfold side up), antiparallel", "what_changes": "the vertical field", "about": "These values are gathered from the members' own records, and the series may have further members that aren't given here. A pair of members is compared in the methods that have both. The methods disagree on it if two put it in opposite orders, each by more than any stated margin, and it's otherwise too close to tell if one is within that margin. Signs are counted likewise. A percentage is null where the mean size is within the margin. Agreement between methods doesn't show that they're right.", "quantities": [{"quantity": "the gap in the first hollow (AcBbA BcCaB), in eV", "methods_and_checks": ["Plane-wave PAW DFT in VASP, for free-standing layers with static nuclei, each in its method's own structure. Any values in HSE06 or the RPA are instead single points on the r²SCAN+rVV10 structures. Each layer's type of structure is assumed, and it may never have been made in that form. A stacking's letters are its planes' sites from the bottom, with capitals for the anions and a space between layers. A step is the electrostatic potential in the vacuum above less that below. The response to a field wasn't checked against measurements. The atoms are held."], "members": [{"member": "−2 V/nm", "r²SCAN+rVV10": 0.735, "LDA": 0.349, "HSE06": 1.075}, {"member": "−1 V/nm", "r²SCAN+rVV10": 0.837, "LDA": 0.42}, {"member": "−0.4 V/nm", "r²SCAN+rVV10": 0.895, "LDA": 0.462}, {"member": "0 V/nm", "r²SCAN+rVV10": 0.929, "LDA": 0.473, "HSE06": 1.283}, {"member": "+0.4 V/nm", "r²SCAN+rVV10": 0.895, "LDA": 0.448}, {"member": "+1 V/nm", "r²SCAN+rVV10": 0.839, "LDA": 0.409}, {"member": "+2 V/nm", "r²SCAN+rVV10": 0.742, "LDA": 0.342, "HSE06": 1.084}]}, {"quantity": "the energy of the bridge over the first hollow (AcBbA BcCaB), in meV per cell"}]}